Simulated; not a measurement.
{"material": "Fm-3m LaP(100) on F-43m YNiBi(100)", "family": "junctions of semiconductors and insulators", "design": {"substrate": "YNiBi", "film": "LaP", "fit": 1}, "method": "One abrupt interface between two stoichiometric slabs in vacuum, at 0 K, with the film strained to the substrate. Indices are on the axes of each space group's standard setting. Each crystal was relaxed beforehand in r²SCAN+rVV10 in VASP. The learned potential PET-MAD ranked its faces and endings, and with D3 chose the arrangement, and but for magnetic metals and some other magnets set the film's thinning and inner displacements and each slab's far face, which DFT holds as they are. r²SCAN+rVV10 in our DFT code (PAW, 480 eV, dipole correction) relaxed up to 6 Å on each side of the interface, and the same atoms of each slab alone, for up to three pairs of endings. The values are those of the pair with the highest work of separation less the cost of its two cuts, which is the potential's less what the bare slabs gain in DFT. Band edges are those of the unstrained bulk crystals in HSE06, plus any spin–orbit shift from r²SCAN in VASP, lined up by the atoms' potentials in each slab's middle, and followed to the interface along any field there.", "check_against_measurements": {"summary": "The valence offsets were compared with published measurements on 103 pairs, whatever face was measured, and the conduction offsets on 40, many of them derived from measured gaps. They were 0.91 and 0.93 eV off (root mean square). Half of the valence offsets were within 0.38 eV, but 19 missed by over 1 eV, and the worst by 3.9 eV. Sorted afterwards, those with a face that is said to be made neutral by a partly filled plane, or with a warning of a field, did no better than predicting no change, and those with a gap of over 6 eV were about 1.2 eV off. The work and the dipole are unchecked. About a fifth of the library was added after this comparison: most of its magnets, ordered alloys and semimetals, every crystal of over 24 atoms, and those with Pr, Nd or a noble gas.", "properties": {"valence offset": {"bar": "missed, with a mean error in a change of 0.92 eV, against a bar of 0.35 and 1.76 for predicting no change", "least_change_taken_as_resolved": "0.95 eV"}, "conduction offset": {"bar": "missed, with a mean error in a change of 0.70 eV, against a bar of 0.35 and 1.42 for predicting no change", "least_change_taken_as_resolved": "0.95 eV"}}}, "known_limit": "Our DFT code often warns that a k-mesh, which is shifted off Γ, lacks the crystal's symmetry. For 107 bulk crystals with that warning, the HSE06 gaps were within 0.1 eV of VASP's. Its effect on the slabs is untested.", "warnings": ["Spin–orbit coupling may close or invert YNiBi's gap, which these edges don't allow for, so they may be out by a few tenths of an eV.", "Nothing tests how far the two crystals would react in time, or whether this interface could be grown. Other faces, endings or oxygen contents can give very different values."], "caution": "Some of these results are doubtful; see the notes after them.", "substrate": {"formula": "YNiBi", "space_group": "F-43m", "lattice_lengths_A": [6.427, 6.427, 6.427], "face": "(100)", "cells_in_the_ending": 2, "outer_planes_before_relaxing": "Ni, Y₂Bi₂ at 1.6 Å", "on_the_relaxed_bare_face": "each element's outermost atom lies at a depth of 0.0 Å for Ni, 1.0 Å for Bi and 1.2 Å for Y", "hse06_gap_eV": 0.22, "r2scan_rvv10_gap_without_spin_orbit_coupling_eV": 0.3, "spin_orbit_coupling_included": true, "bare_ionisation_energy_eV": 3.67, "bare_electron_affinity_eV": 3.45}, "film": {"formula": "LaP", "space_group": "Fm-3m", "lattice_lengths_A": [6.05, 6.05, 6.05], "face": "(100)", "cells_in_the_ending": 1, "outer_planes_before_relaxing": "LaP, LaP at 3.0 Å", "on_the_relaxed_bare_face": "each element's outermost atom lies at a depth of 0.0 Å for La and 0.0 Å for P", "note": "The lattice lengths are the unstrained crystal's, and the bare levels the strained film's.", "hse06_gap_eV": 0.07, "r2scan_rvv10_gap_without_spin_orbit_coupling_eV": 0.05, "spin_orbit_coupling_included": true, "bare_ionisation_energy_eV": 3.43, "bare_electron_affinity_eV": 3.36}, "fit": "5 cells of LaP(100) on 4 of YNiBi(100), with [031] along [01-1], in 82.6 Å² and 164 atoms; the film is strained by −5.0% and −5.0% in the plane and −0.3% along its normal", "values": {"valence_offset_eV": -0.26, "conduction_offset_eV": -0.41, "work_of_separation_J_per_m2": 1.48, "shortest_distance_across_A": 2.33, "interface_dipole_eV": -0.5, "alignment": "a broken gap (type III), with the lower conduction edge in LaP and the higher valence edge in YNiBi"}, "standard_errors": {"valence_offset_eV": 0.2, "conduction_offset_eV": 0.2, "interface_dipole_eV": 0.2}, "definitions": {"valence_offset_eV": "The film's valence edge less the substrate's.", "conduction_offset_eV": "The film's conduction edge less the substrate's.", "work_of_separation_J_per_m2": "The energy to part the interface into two relaxed slabs, with the film still strained.", "shortest_distance_across_A": "The shortest distance between an atom of the substrate and one of the film.", "interface_dipole_eV": "How far joining raises the film's levels against the substrate's, from where a common vacuum level puts them.", "standard_errors": "Rough allowances for tied endings, a field in a slab, charge in r²SCAN's bands or a semimetal's gap on the k-mesh. They aren't statistical, and leave out the method's own error."}, "search": ["the learned potential PET-MAD, with D3's dispersion, relaxed 32 placings, and has a work of separation of 1.46 J/m² for this one", "YNiBi(100) is made neutral by a partly filled outer plane, and ends, before relaxing and in 2 cells of its face, in Ni, Y₂Bi₂ at 1.6 Å", "LaP ends, before relaxing and in one cell of its face, in LaP, LaP at 3.0 Å"], "other_endings": [], "bonding": "shortest distance across 2.33 Å (P–Ni, the film's atom first); contacts within 1.17 times their covalent radii and 0.7 Å of both atoms' shortest: P–Ni 4.8 per nm² at 2.33–2.39 Å, La–Ni 4.8 per nm² at 2.85–2.90 Å, P–Y 4.8 per nm² at 2.90–3.34 Å, La–Bi 2.4 per nm² at 3.97–3.98 Å", "structure": {"cell_A": [[0.0, 9.09, 0.0], [-9.09, 0.0, 0.0], [0.0, 0.0, 60.48]], "symbols": "Ni Y Bi Y Bi Ni Ni Y Bi Y Bi Ni Ni Y Bi Y Bi Ni Ni Y Bi Y Bi Ni Ni Y Bi Y Bi Ni Ni Y Bi Y Bi Ni Ni Y Bi Y Bi Ni Ni Y Bi Y Bi Ni Ni Y Bi Y Bi Ni Ni Y Bi Y Bi Ni Ni Y Bi Y Bi Ni Ni Y Bi Y Bi Ni Ni Y Bi Y Bi Ni Ni Y Bi Y Bi Ni La P La P La P La P La P La P La P La P La P La P La P La P La P La P La P La P La P La P La P La P La P La P La P La P La P La P La P La P La P La P La P La P La P La P La P La P La P La P La P La P", "substrate_atoms": 84, "positions_from_the_learned_potential_A": [[-2.27, 4.55, 7.8], [-4.57, 4.55, 9.03], [-2.27, 2.24, 8.88], [-9.07, 4.55, 9.03], [-6.82, 2.32, 8.88], [-9.09, 6.82, 10.57], [-9.09, 2.28, 10.57], [-2.27, 6.82, 12.15], [-0.0, 4.55, 12.19], [-2.27, 2.28, 12.16], [-0.0, 0.0, 12.19], [-2.27, 4.54, 13.78], [-6.82, 4.54, 13.78], [-4.54, 4.54, 15.39], [-2.27, 2.27, 15.39], [0.0, 4.54, 15.39], [-6.82, 2.27, 15.39], [0.0, 6.82, 16.99], [0.0, 2.27, 16.99], [-2.27, 6.82, 18.6], [0.0, 4.54, 18.6], [-2.27, 2.27, 18.6], [0.0, 0.0, 18.6], [-2.27, 4.54, 20.21], [-6.82, 4.54, 20.21], [-4.54, 4.54, 21.81], [-2.27, 2.27, 21.81], [0.0, 4.54, 21.81], [-6.82, 2.27, 21.81], [0.0, 6.82, 23.42], [0.0, 2.27, 23.42], [-2.28, 6.83, 25.0], [-9.09, 4.55, 25.05], [-2.27, 2.29, 25.01], [-0.01, 9.08, 25.06], [-2.24, 4.56, 26.64], [-6.82, 4.5, 26.63], [-0.06, 8.87, 28.38], [-2.18, 2.32, 28.22], [-9.04, 4.76, 28.36], [-6.92, 2.22, 28.23], [-0.01, 2.29, 29.85], [-6.82, 0.01, 7.8], [-0.02, 0.01, 9.03], [-6.82, 6.78, 8.88], [-4.52, 0.01, 9.03], [-2.27, 6.87, 8.88], [-4.54, 2.28, 10.57], [-4.54, 6.82, 10.57], [-6.82, 2.27, 12.15], [-4.55, 0.0, 12.19], [-6.82, 6.82, 12.16], [-4.55, 4.55, 12.19], [-6.82, 0.0, 13.78], [-2.27, 0.0, 13.78], [0.0, 0.0, 15.39], [-6.82, 6.82, 15.39], [-4.54, 0.0, 15.39], [-2.27, 6.82, 15.39], [-4.54, 2.27, 16.99], [-4.54, 6.82, 16.99], [-6.82, 2.27, 18.6], [-4.54, 0.0, 18.6], [-6.82, 6.82, 18.6], [-4.54, 4.54, 18.6], [-6.82, 0.0, 20.21], [-2.27, 0.0, 20.21], [0.0, 0.0, 21.81], [-6.82, 6.82, 21.81], [-4.54, 0.0, 21.81], [-2.27, 6.82, 21.81], [-4.54, 2.27, 23.42], [-4.54, 6.82, 23.42], [-6.83, 2.26, 25.01], [-4.55, 0.02, 25.04], [-6.81, 6.8, 25.0], [-4.54, 4.53, 25.04], [-6.85, 9.09, 26.63], [-2.26, 0.05, 26.63], [-4.5, 4.45, 28.32], [-6.69, 6.78, 28.11], [-4.61, 0.1, 28.31], [-2.41, 6.87, 28.12], [-4.55, 6.83, 29.77], [-1.83, 1.38, 52.62], [-4.56, 2.29, 52.68], [-4.56, 2.29, 49.64], [-1.84, 1.38, 49.68], [-1.84, 1.38, 46.64], [-4.56, 2.29, 46.64], [-4.56, 2.29, 43.63], [-1.84, 1.38, 43.63], [-1.84, 1.38, 40.61], [-4.56, 2.29, 40.61], [-4.56, 2.29, 37.6], [-1.84, 1.38, 37.6], [-1.82, 1.37, 34.62], [-4.56, 2.29, 34.46], [-4.56, 2.28, 31.54], [-1.62, 1.36, 31.34], [-7.29, 3.2, 52.62], [-0.92, 4.11, 52.68], [-0.93, 4.11, 49.64], [-7.29, 3.2, 49.68], [-7.29, 3.2, 46.64], [-0.93, 4.1, 46.64], [-0.93, 4.1, 43.63], [-7.29, 3.2, 43.63], [-7.29, 3.2, 40.61], [-0.93, 4.1, 40.61], [-0.93, 4.1, 37.6], [-7.29, 3.2, 37.6], [-7.3, 3.2, 34.62], [-0.95, 4.12, 34.64], [-1.09, 4.17, 31.78], [-7.5, 3.22, 31.34], [-0.01, 6.84, 52.62], [-2.74, 7.75, 52.68], [-2.74, 7.74, 49.64], [-0.02, 6.84, 49.68], [-0.02, 6.83, 46.64], [-2.75, 7.74, 46.64], [-2.75, 7.74, 43.63], [-0.02, 6.83, 43.63], [-0.02, 6.83, 40.61], [-2.75, 7.74, 40.61], [-2.75, 7.74, 37.6], [-0.02, 6.83, 37.6], [-0.02, 6.83, 34.7], [-2.73, 7.72, 34.56], [-2.62, 7.74, 31.64], [-0.01, 6.84, 30.94], [-5.47, 8.66, 52.62], [-8.19, 0.48, 52.68], [-8.2, 0.47, 49.64], [-5.47, 8.65, 49.68], [-5.47, 8.65, 46.64], [-8.2, 0.47, 46.64], [-8.2, 0.47, 43.63], [-5.47, 8.65, 43.63], [-5.47, 8.65, 40.61], [-8.2, 0.47, 40.61], [-8.2, 0.47, 37.6], [-5.47, 8.65, 37.6], [-5.44, 8.65, 34.65], [-8.18, 0.46, 34.64], [-8.03, 0.4, 31.79], [-5.28, 8.61, 31.07], [-3.65, 5.02, 52.62], [-6.38, 5.93, 52.68], [-6.38, 5.93, 49.64], [-3.65, 5.02, 49.68], [-3.65, 5.01, 46.64], [-6.38, 5.92, 46.64], [-6.38, 5.92, 43.63], [-3.65, 5.01, 43.63], [-3.65, 5.01, 40.61], [-6.38, 5.92, 40.61], [-6.38, 5.92, 37.6], [-3.65, 5.01, 37.6], [-3.69, 5.02, 34.65], [-6.39, 5.94, 34.56], [-6.5, 5.92, 31.63], [-3.84, 5.04, 31.08]], "relaxed_positions_A": [[-2.27, 4.55, 7.8], [-4.57, 4.55, 9.03], [-2.27, 2.24, 8.88], [-9.07, 4.55, 9.03], [-6.82, 2.32, 8.88], [-9.09, 6.82, 10.57], [-9.09, 2.28, 10.57], [-2.27, 6.82, 12.15], [-0.0, 4.55, 12.19], [-2.27, 2.28, 12.16], [-0.0, 0.0, 12.19], [-2.27, 4.54, 13.78], [-6.82, 4.54, 13.78], [-4.54, 4.54, 15.39], [-2.27, 2.27, 15.39], [0.0, 4.54, 15.39], [-6.82, 2.27, 15.39], [0.0, 6.82, 16.99], [0.0, 2.27, 16.99], [-2.27, 6.82, 18.6], [0.0, 4.54, 18.6], [-2.27, 2.27, 18.6], [0.0, 0.0, 18.6], [-2.27, 4.54, 20.21], [-6.82, 4.54, 20.21], [-4.54, 4.54, 21.81], [-2.27, 2.27, 21.81], [0.0, 4.54, 21.81], [-6.82, 2.27, 21.81], [0.0, 6.82, 23.42], [0.0, 2.27, 23.42], [-2.28, 6.83, 24.99], [-9.09, 4.55, 25.07], [-2.26, 2.29, 25.01], [-0.0, 9.08, 25.07], [-2.25, 4.55, 26.64], [-6.83, 4.5, 26.64], [-0.07, 8.88, 28.39], [-2.19, 2.32, 28.24], [-9.03, 4.76, 28.39], [-6.92, 2.23, 28.24], [-0.01, 2.28, 29.9], [-6.82, 0.01, 7.8], [-0.02, 0.01, 9.03], [-6.82, 6.78, 8.88], [-4.52, 0.01, 9.03], [-2.27, 6.87, 8.88], [-4.54, 2.28, 10.57], [-4.54, 6.82, 10.57], [-6.82, 2.27, 12.15], [-4.55, 0.0, 12.19], [-6.82, 6.82, 12.16], [-4.55, 4.55, 12.19], [-6.82, 0.0, 13.78], [-2.27, 0.0, 13.78], [0.0, 0.0, 15.39], [-6.82, 6.82, 15.39], [-4.54, 0.0, 15.39], [-2.27, 6.82, 15.39], [-4.54, 2.27, 16.99], [-4.54, 6.82, 16.99], [-6.82, 2.27, 18.6], [-4.54, 0.0, 18.6], [-6.82, 6.82, 18.6], [-4.54, 4.54, 18.6], [-6.82, 0.0, 20.21], [-2.27, 0.0, 20.21], [0.0, 0.0, 21.81], [-6.82, 6.82, 21.81], [-4.54, 0.0, 21.81], [-2.27, 6.82, 21.81], [-4.54, 2.27, 23.42], [-4.54, 6.82, 23.42], [-6.83, 2.26, 25.01], [-4.55, 0.02, 25.04], [-6.81, 6.81, 24.99], [-4.55, 4.53, 25.04], [-6.85, 9.09, 26.64], [-2.27, 0.04, 26.64], [-4.51, 4.46, 28.31], [-6.71, 6.79, 28.11], [-4.59, 0.1, 28.3], [-2.39, 6.85, 28.11], [-4.55, 6.82, 29.75], [-1.83, 1.38, 52.75], [-4.55, 2.29, 52.81], [-4.56, 2.29, 49.77], [-1.83, 1.38, 49.81], [-1.83, 1.37, 46.77], [-4.56, 2.28, 46.77], [-4.56, 2.28, 43.76], [-1.83, 1.37, 43.76], [-1.83, 1.37, 40.74], [-4.56, 2.28, 40.74], [-4.56, 2.28, 37.73], [-1.83, 1.37, 37.73], [-1.83, 1.37, 34.67], [-4.56, 2.28, 34.41], [-4.56, 2.28, 31.43], [-1.62, 1.37, 31.41], [-7.28, 3.2, 52.75], [-0.92, 4.11, 52.81], [-0.92, 4.1, 49.77], [-7.28, 3.2, 49.81], [-7.28, 3.19, 46.77], [-0.92, 4.1, 46.77], [-0.92, 4.1, 43.76], [-7.28, 3.19, 43.76], [-7.28, 3.19, 40.74], [-0.92, 4.1, 40.74], [-0.92, 4.1, 37.73], [-7.28, 3.19, 37.73], [-7.29, 3.19, 34.67], [-0.94, 4.12, 34.69], [-1.07, 4.19, 31.81], [-7.49, 3.19, 31.4], [-0.01, 6.83, 52.75], [-2.73, 7.74, 52.81], [-2.74, 7.74, 49.77], [-0.01, 6.83, 49.81], [-0.01, 6.83, 46.77], [-2.74, 7.74, 46.77], [-2.74, 7.74, 43.76], [-0.01, 6.83, 43.76], [-0.01, 6.83, 40.74], [-2.74, 7.74, 40.74], [-2.74, 7.74, 37.73], [-0.01, 6.83, 37.73], [-0.01, 6.83, 34.79], [-2.73, 7.72, 34.59], [-2.62, 7.76, 31.62], [-0.01, 6.83, 31.02], [-5.46, 8.65, 52.75], [-8.19, 0.47, 52.81], [-8.19, 0.47, 49.77], [-5.47, 8.65, 49.81], [-5.47, 8.65, 46.77], [-8.19, 0.47, 46.77], [-8.19, 0.47, 43.76], [-5.47, 8.65, 43.76], [-5.47, 8.65, 40.74], [-8.19, 0.47, 40.74], [-8.19, 0.47, 37.73], [-5.47, 8.65, 37.73], [-5.43, 8.65, 34.72], [-8.17, 0.45, 34.69], [-8.04, 0.38, 31.81], [-5.32, 8.6, 31.05], [-3.64, 5.02, 52.75], [-6.37, 5.93, 52.81], [-6.37, 5.92, 49.77], [-3.65, 5.01, 49.81], [-3.65, 5.01, 46.77], [-6.38, 5.92, 46.77], [-6.38, 5.92, 43.76], [-3.65, 5.01, 43.76], [-3.65, 5.01, 40.74], [-6.38, 5.92, 40.74], [-6.38, 5.92, 37.73], [-3.65, 5.01, 37.73], [-3.68, 5.01, 34.72], [-6.39, 5.94, 34.59], [-6.49, 5.89, 31.62], [-3.79, 5.05, 31.06]], "largest_force_eV_per_A": 0.025}, "notes_on_the_results": {"warnings": ["The slab of YNiBi carries a field, by which its levels are put 0.13 eV higher at the interface than in its middle. The values are less sure for that.", "YNiBi's bare levels, and so the dipole, are those of its partly filled plane, and may be far from a real surface's. So may the line-up, where the crystals hardly bond.", "The slab of LaP carries a field, by which its levels are put 0.20 eV lower at the interface than in its middle. The values are less sure for that.", "In the slab of LaP, the elements' potentials have shifted from the bulk's by amounts that differ by 0.45 eV, and their mean places its edges.", "r²SCAN all but closes LaP's gap, so its edges are less sure.", "In r²SCAN's narrower gaps the two crystals' bands overlap, so charge that passes between them may make the offsets too small."]}, "run_times": ["structure search with the learned potential PET-MAD and D3 (164 atoms): 268 s on 16 vCPUs (AMD EPYC).", "r²SCAN+rVV10 potentials and edges of a bulk crystal in our DFT code, 2 runs (2 to 3 atoms): 5 to 10 s each on 16 vCPUs (AMD EPYC).", "HSE06 band edges of a bulk crystal in our DFT code, 2 runs (2 to 3 atoms): 6 to 12 s each on 16 vCPUs (AMD EPYC).", "r²SCAN+rVV10 relaxation of a slab in our DFT code, 3 runs (80 to 164 atoms): 119 to 626 s each on 16 vCPUs (Intel Xeon).", "r²SCAN+rVV10 single point of a slab in our DFT code (164 atoms): 518 s on 60 vCPUs (Intel Xeon).", "r²SCAN+rVV10 single point of a slab in our DFT code, 2 runs (80 to 84 atoms): 60 to 323 s each on 16 vCPUs (Intel Xeon)."]}